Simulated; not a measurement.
{"formula": "Y6GeSe4", "space_group": "Cmcm", "property": "Bader charges", "method": {"name": "r²SCAN+rVV10, with Bader's analysis of the density", "program": "our DFT code", "known_error": "In our tests on over 100 crystals, our DFT code's and VASP's mean charges of an element differed by 0.01 e in the median, and by about 0.3 e at most, in perchlorates, where our DFT code's match a calculation with all the electrons."}, "notes": ["Sites are numbered by element in the order of the structure's list, and are given only where an element's atoms differ by 0.05 e or more.", "A Bader charge is not an oxidation state: in a salt it's usually smaller, and in an alloy it also counts how the atoms share the space.", "Our own script averages the atoms' charges, and gives any maximum of the density on a bond between two like atoms of a non-metal or metalloid to those atoms.", "Electrons between the atoms, as in an electride, count as an atom's unless the density has a maximum there."], "caution": "The crystal's structure or ground state is in some doubt; see the notes after the results.", "structure": {"cell": {"a": 4.039, "b": 13.152, "c": 20.411}, "sites": [["Y", "4a", 0, 0, 0], ["Y", "4c", 0, 0.1708, 0.25], ["Y", "8f", 0, 0.2681, 0.5984], ["Y", "8f", 0, 0.4418, 0.1683], ["Ge", "4c", 0, 0.828, 0.25], ["Se", "8f", 0, 0.0841, 0.1253], ["Se", "8f", 0, 0.3574, 0.0371]], "relaxed_in": "r²SCAN+rVV10", "starting_structure": "a guess, made by putting other elements into a known structure and scaling its cell"}, "values": {"mean_charges_e": {"Y": 1.51, "Ge": -2.47, "Se": -1.64}, "charges_of_unlike_sites_e": {"Y1": 1.75, "Y2": 1.47, "Y3": 1.59, "Y4": 1.31, "Se1": -1.69, "Se2": -1.59}, "mean_basin_volumes_Å3": {"Y": 18.2, "Ge": 38.1, "Se": 31.0}}, "ground_state": {"method": "r²SCAN+rVV10", "program": "our DFT code", "energy_above_hull_meV_per_atom": 56, "magnetic_order": "ferromagnetic", "kind_of_order_is_decided_in_this_method": false}, "notes_on_the_results": {"notes": ["The remaining notes are on the crystal's structure and ground state.", "The magnetic order is undecided, since a rougher run with opposed spins, which are slight within the atomic spheres, ended near or below parallel spins and wasn't followed up. DFT often gives a metal weak moments that the real one lacks, so this one's may not be real."]}, "run_times": {"this_property": ["Our DFT code, r²SCAN+rVV10 single point with Bader charges (22 atoms, 160 k-points, spin-polarised): 4.2 min on 16 vCPUs (Intel Xeon)."]}}